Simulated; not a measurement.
{"formula": "ScAlSe3", "space_group": "Pnma", "property": "lattice thermal conductivity", "of": {"temperature_K": 300}, "method": {"name": "the phonons' Boltzmann equation with three-phonon, four-phonon and isotope scattering, and wave-like tunnelling between branches, on forces from r²SCAN+rVV10", "program": "The DFT code, phono3py 4.13 and FourPhonon 1.3, with our own scripts for the force constants", "known_error": "In our test of r²SCAN near 300 K on 44 crystals that are bonded in three dimensions, it lay typically 13% above single crystals' measured values and 50% above polycrystals', and one in ten was off by a factor of 2."}, "notes": ["The crystal is taken as perfectly ordered, and any mixing of its elements on one kind of site, as in a solid solution, would usually lower the conductivity, and greatly if their masses differ widely.", "The conductivity is a mean over directions, for the perfect lattice as it is at 0 K, whether or not that survives to this temperature.", "The force constants were fitted to the forces in 70 randomly displaced supercells, with Born charges found by perturbation theory with r²SCAN.", "The strongest bonds set the cubic forces' share, which says little of a loosely held atom.", "The carriers' medians are weighted by the heat that each mode carries, and that of the free path needn't be the product of the other two. These medians follow whichever modes still carry the heat, so more scattering can raise them.", "The carriers' speed along a direction is only its part that way, and the figures that name no direction are of the mean.", "Branches are counted from the lowest at each wavevector.", "The phonons' mesh has 325 wavevectors, and a listed mode's share of the heat is that of all its equivalent wavevectors together. The modes nearest Γ also stand for the longer waves that the mesh misses, so their shares, and those of the lowest frequencies, depend on the mesh.", "Tunnelling between branches is in the conductivity, and is left out of the shares of the heat and of the medians.", "The grains' walls are taken to scatter every phonon. The values by axis within one grain include tunnelling.", "An element's sites are numbered in the order in which the structure lists them.", "Wavevectors q are in the reciprocal axes of the conventional cell.", "The remaining notes are on the crystal's structure and ground state.", "The gap in r²SCAN+rVV10 is typically 20 to 30% too narrow, by our tests."], "values": {"conductivity_W_per_m_K": 7.5, "conductivity_by_axis_W_per_m_K": {"a": 4.1, "b": 14, "c": 4.2}, "isotopically_pure_conductivity_W_per_m_K": 7.7, "conductivity_in_100_nm_grains_W_per_m_K": 4.1, "conductivity_by_axis_within_one_100_nm_grain_W_per_m_K": {"a": 1.8, "b": 8.7, "c": 1.8}, "frequency_below_which_heat_is_carried_in_100_nm_grains_cm-1": {"50%": 61, "90%": 123}, "percent_of_heat_by_the_lowest_three_branches_in_100_nm_grains": 38, "lattice_thermal_diffusivity_mm2_per_s": 5.1, "isochoric_heat_capacity_MJ_per_m3_K": 1.48, "heat_carriers": {"median_free_path_nm": 71, "median_speed_km_per_s": 2.0, "median_lifetime_ps": 34, "percent_of_heat_capacity_that_carries_half_the_heat": 1.4}, "heat_carriers_along_the_best_direction": {"median_speed_km_per_s": 1.8, "median_lifetime_ps": 21, "percent_of_heat_capacity_that_carries_half_the_heat": 2.1}, "heat_carriers_along_the_worst_direction": {"median_speed_km_per_s": 1.6, "median_lifetime_ps": 80, "percent_of_heat_capacity_that_carries_half_the_heat": 0.22}, "frequency_below_which_heat_is_carried_cm-1": {"50%": 40, "90%": 99}, "percent_of_heat_by_frequency_cm-1": {"0 to 20": 18, "20 to 40": 30, "40 to 60": 19, "60 to 80": 18, "80 to 100": 5, "100 to 120": 4, "120 to 140": 2, "over 140": 4}, "percent_of_heat_by_branch": {"1": 22, "2": 19, "3": 10, "4": 14, "5": 6, "6": 3, "7 to 60": 25}, "modes_that_carry_the_most_heat": [{"branch": 4, "at": "q = (0, 1/13, 1/5)", "equivalent_wavevectors": 4, "frequency_cm-1": 36, "speed_km_per_s": 4.1, "lifetime_ps": 75, "percent_of_heat": 2.9}, {"branch": 4, "at": "q = (0, 1/13, 0)", "equivalent_wavevectors": 2, "frequency_cm-1": 33, "speed_km_per_s": 4.5, "lifetime_ps": 91, "percent_of_heat": 2.7}, {"branch": 1, "at": "q = (0, 0, 1/5)", "equivalent_wavevectors": 2, "frequency_cm-1": 10, "speed_km_per_s": 1.9, "lifetime_ps": 560, "percent_of_heat": 2.2}, {"branch": 2, "at": "q = (1/5, 1/13, 1/5)", "equivalent_wavevectors": 8, "frequency_cm-1": 28, "speed_km_per_s": 2.5, "lifetime_ps": 83, "percent_of_heat": 2.1}, {"branch": 2, "at": "q = (1/5, 0, 0)", "equivalent_wavevectors": 2, "frequency_cm-1": 15, "speed_km_per_s": 2.4, "lifetime_ps": 260, "percent_of_heat": 1.9}, {"branch": 2, "at": "q = (0, 1/13, 1/5)", "equivalent_wavevectors": 4, "frequency_cm-1": 20, "speed_km_per_s": 2.5, "lifetime_ps": 120, "percent_of_heat": 1.8}, {"branch": 4, "at": "q = (1/5, 1/13, 1/5)", "equivalent_wavevectors": 8, "frequency_cm-1": 40, "speed_km_per_s": 3.4, "lifetime_ps": 38, "percent_of_heat": 1.8}, {"branch": 4, "at": "q = (1/5, 1/13, 0)", "equivalent_wavevectors": 4, "frequency_cm-1": 38, "speed_km_per_s": 4.0, "lifetime_ps": 46, "percent_of_heat": 1.7}], "heat_capacity_weighted_anharmonic_linewidth_percent_of_frequency": 0.97, "cubic_forces_at_classical_thermal_displacements_percent_of_harmonic": 18, "four_phonon_percent_of_heat_carrying_phonons_scattering": 7, "tunnelling_percent_of_conductivity": 1}, "structure": {"cell": {"a": 10.479, "b": 3.844, "c": 12.777}, "sites": [["Sc", "4c", 0.1006, 0.25, 0.1159], ["Al", "4c", 0.2741, 0.25, 0.7989], ["Se", "4c", 0.0847, 0.25, 0.9016], ["Se", "4c", 0.0922, 0.25, 0.3306], ["Se", "4c", 0.2252, 0.25, 0.6172]], "relaxed_in": "r²SCAN+rVV10", "starting_structure": "a guess, made by putting other elements into another crystal's structure, and relaxing or resizing it with learned potentials"}, "ground_state": {"method": "r²SCAN+rVV10", "program": "dft", "energy_above_hull_meV_per_atom": 0, "magnetic_order": "none"}, "notes_on_the_results": {"notes": ["The conductivity would be 8% higher without four-phonon scattering, and 5% lower in the relaxation-time approximation.", "Our own correction for the longest sound waves, which phono3py's mesh samples poorly, gives 13% of the conductivity.", "By the fitted force constants, the lowest optical mode at Γ is 26 cm⁻¹, with 76% of its kinetic energy on Se (33% on Se2 and 31% on Se3), 12% on Al and 12% on Sc; and the lowest mode of the waves that double the cell, at q = (0, 0, 1/2), is 25 cm⁻¹, moving the atoms mostly along b, with 77% of its kinetic energy on Se (27% on Se3 and 26% on Se2) and 15% on Sc. Under 40 cm⁻¹ the fit can be off by tens of cm⁻¹, and can hide a weak instability. A mode can be low because its atoms are heavy, so these shares needn't show which atom is held most loosely.", "A separate calculation of its harmonic spectrum, by frozen waves, found no imaginary mode at its own wavevectors.", "The remaining notes are on the crystal's structure and ground state.", "An estimate puts this formula's other structure higher. It rests on a stored DFT result in the DFT code's r²SCAN, shifted by a fit to the scale of the DFT code's r²SCAN+rVV10. Only the shift depends on a structure that a learned potential relaxed."]}, "run_times": {"this_property": ["Drawing of randomly displaced supercells: 1 s on 4 vCPUs (Intel Xeon).", "r²SCAN+rVV10 single point, 74 runs: from 14 s (80 atoms, 3 k-points) to 90 s (100 atoms, 12 k-points) on 16 vCPUs, summing to 46 min.", "r²SCAN DFPT permittivity and Born charges with their ground state (20 atoms, 40 k-points, further k-points of its own for the field's response): 84 s on 16 vCPUs (Intel Xeon).", "phono3py and FourPhonon, phonon Boltzmann transport with three-phonon scattering and randomly sampled four-phonon processes, after a fit of force constants to given forces (20 atoms, 325 three-phonon q-points): 2.9 min on 16 vCPUs (Intel Xeon).", "Together these used 13 vCPU-hours."]}}